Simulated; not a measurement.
{"formula": "Fr2NbBr5Cl", "space_group": "I4mm", "property": "magnetic ordering temperature, exchange couplings and magnons", "method": {"name": "r²SCAN+rVV10 fit to collinear orders' energies, with a classical Monte Carlo", "program": "The DFT code and UppASD 6.0.2", "known_error": "On insulators in our tests, it came within a quarter of the measured ordering temperature for 8 of 17, and was mostly too high."}, "notes": ["The couplings are from the energies of collinear orders, with the relaxed crystal held. 10 runs were made, in cells of up to 36 atoms. The k-meshes have 16 to 36 points.", "The Curie–Weiss temperature is much rougher than an ordering temperature, and can have the wrong sign where couplings compete.", "A coupling's neighbours are the number of such pairs that an atom of its first site has, on average.", "With the same couplings, quantum spins S would have mean-field and Curie–Weiss temperatures (S + 1)/S times as large as these classical ones.", "The values leave out spin–orbit coupling.", "The remaining notes are on the crystal's structure and ground state.", "Nearly all the compounds of Fr from which the hull is built are copies of like elements' compounds, so a missing competing phase is likelier than usual.", "Without a U, the gap in r²SCAN+rVV10 of a compound with moments on an open d shell can be several times too narrow.", "r²SCAN+rVV10 can choose the wrong magnetic order, or give one to a crystal that really has none."], "caution": "Some of these results are doubtful; see the notes after them.", "structure": {"cell": {"a": 7.738, "c": 10.433}, "sites": [["Fr", "4b", 0, 0.5, 0], ["Nb", "2a", 0, 0, 0.2483], ["Br", "2a", 0, 0, 0.4934], ["Br", "8c", 0.2383, 0.2383, 0.25], ["Cl", "2a", 0, 0, 0.02]], "relaxed_in": "r²SCAN+rVV10", "starting_structure": "a guess, made by putting other elements into another crystal's structure, with its cell estimated from like compounds, by learned potentials and a fit to DFT's volumes"}, "values": {"neel_temperature_K": 5.8, "mean_field_temperature_K": 14, "curie_weiss_temperature_K": -13, "model_keeps_the_order": true, "magnon_bandwidth_meV": 7.5, "fastest_magnon_speed_km_per_s": 6.0, "mean_spins_with_what_they_induce_μB": {"Nb": 1.0}, "chief_couplings": [{"pair": "Nb–Nb", "distance_Å": 7.56, "neighbours": 8, "spins": "half opposed", "J_meV": 0.03}, {"pair": "Nb–Nb", "distance_Å": 7.74, "neighbours": 4, "spins": "opposed", "J_meV": -0.91}]}, "ground_state": {"method": "r²SCAN+rVV10", "program": "dft", "energy_above_hull_meV_per_atom": 1, "magnetic_order": "antiferromagnetic"}, "notes_on_the_results": {"notes": ["They are fitted to E = −Σ J e·e over pairs of unit vectors, so a positive J favours parallel spins. There are 2 couplings, out to 7.7 Å, which take in those of longer bonds. The fit misses the energies by 0.01 meV per spin, where those energies span 3.8 meV per spin.", "All of one atom's couplings add up to: Nb +3.65 meV. In such a sum each counts as positive where it favours this order. In the model, parallel spins lie 3.5 meV per spin above this order, with the structure held.", "In the model this order is stable against every small turn, so no spiral, canting or other order lies lower.", "In one direction its order has next to no stiffness, since its layers or chains are hardly coupled or since couplings cancel, and a lone layer or chain of such spins never quite orders. So the Monte Carlo's figure is only an estimate: the temperature at which the order spreads across the finite sample that was simulated, or across one of its layers. Whether and where the real crystal orders would depend on its anisotropy and on quantum fluctuations, which are left out.", "The magnons are from linear spin-wave theory without anisotropy. The long waves' speed in the slowest direction couldn't be settled."]}, "run_times": {"this_property": ["r²SCAN+rVV10 single point, 10 runs (spin-polarised): from 16 s (18 atoms, 32 k-points) to 5.0 min (36 atoms, 16 k-points) on 16 vCPUs, summing to 21 min.", "UppASD, classical Heisenberg Monte Carlo temperature scan with the model's ground state and spin waves (2 spins and 12 couplings per cell, supercells of some thousands of spins): 45 s on 16 vCPUs (AMD EPYC).", "Together these used 5.7 vCPU-hours."]}}